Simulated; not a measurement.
{"property": "nucleation of a metal on a surface: a small cluster, flat against heaped", "metal": "Co", "atoms": 5, "substrate": "bare Si(100), with buckled dimers (p(2×2))", "series": ["Co clusters on bare Si(100), with buckled dimers (p(2×2)), by the number of atoms", "Clusters of 5 atoms on bare Si(100), with buckled dimers (p(2×2)), by the metal", "Clusters of 5 Co atoms, by the substrate"], "slab": "The slab was cut from the bulk crystal, with 7 atomic layers and an H-capped back. The lowest 2 layers and their H are held. Its cell has 72 atoms. The p(2×2) buckling stands in for the real face's closely related c(4×2).", "method": "Plane-wave PAW DFT, with a dipole correction, a 2×2 k-mesh shifted off Γ and 0.03 eV of Gaussian smearing, from which the energies are extrapolated to none. r²SCAN+rVV10 (cutoff 510 eV) chose the structures. PBEsol (510 eV) and rev-vdW-DF2 (510 eV) relaxed those again wherever they give a value, with no wider search. All are on r²SCAN+rVV10's lattice. In the DFT code each final energy had a search for lower electronic states with collinear spins, which doesn't try every magnetic order. There is no spin–orbit, zero-point or thermal term, and no vibrations were calculated. The free atom is in each method's lowest state, which needn't be the real atom's.", "search": "The learned potentials PET-MAD-S v1.6.0 and PET-OMat-S v1.0.0 (with D3) and a third one relaxed 610 random, grown and altered starts, some of them as deep as the lone adatom, and any that split or came within 4.3 Å of its periodic image was dropped. r²SCAN+rVV10 at 450 eV on a 1×1 k-mesh shifted off Γ began to relax 52 of their low structures, and went on with 24, of which 12 had the full settings. A potential also chose some of the relaxations' steps, but every structure here ends on DFT's own forces (at most 0.06 eV/Å, or 0.08 in the other relaxed methods). The lone adatom was relaxed from a structure that another search had found.", "definitions": "A cluster is heaped if an atom sits on top of others, or stands over 1.2 Å above one and clearly further from the slab, so an upright one counts. Any other is called flat, and can be tilted, puckered or even three-dimensional. Either may be a saddle. One under which a bond of the slab has parted counts apart, as reacted. Reactions, alloying and defects weren't searched for. But for their difference, the energies are of the lower of flat and heaped, and a positive binding is a gain.", "known_errors": "This method missed our own marks against measurements. In r²SCAN+rVV10, dimers' binding on metals had a median error of 47% (0.09 eV; always guessing the measured median gives 34%), too strong in 6 of 14, with the right sign in 10 of 11 changes over 0.1 eV. Lone atoms' binding, nearly all on metals, had a median error of 26% (0.53 eV; always guessing the measured median gives 15%), too strong in 21 of 26, with the right sign in 48 of 62 changes over 0.1 eV. Whether the flat cluster of six is the lower gave the observed wetting in 50 of 59 pairs, and wrongly said 'wets' in 9 and 'does not wet' in 0, while guessing that metals alone are wetted gets 50. No nitride, silica or passivated face was among these. A search of twice the effort from another seed, on 25 random pairs of this sort, ended over 0.1 eV lower for 8 of 129 structures and as much higher for 1 (by at most 1.2 eV, or 11% of that one's binding against free atoms). It found 6 forms that the first hadn't, and missed 3. With a denser mesh (and a metal one layer thicker) or a wider sheet, the binding per atom of 12 clusters of four against free atoms moved by at most 0.09 eV (2%). Heaped less flat moved by at most 0.11 eV (10% of its mean size), but for one case whose new search missed the lowest heap, by 2.0 eV.", "doubts": ["Some of these results are doubtful; see the notes after them."], "note": "Its flat form's atoms differ in height by 1.9 Å, so that form isn't a level layer. Its heaped form reaches 1.1 Å deeper than the flat one, into the surface or a hollow of it, and so isn't a mound on top.", "energies_eV": {"binding per atom, against lone adatoms": {"r²SCAN+rVV10": -0.63, "PBEsol": -0.48, "rev-vdW-DF2": -0.43}, "binding of the last atom, against a lone adatom": {"r²SCAN+rVV10": 0.2, "PBEsol": 0.03, "rev-vdW-DF2": 0.35}, "energy per atom over the bulk metal": {"r²SCAN+rVV10": 0.23, "PBEsol": -0.28, "rev-vdW-DF2": 0.07}, "binding per atom, against free atoms": {"r²SCAN+rVV10": 4.66, "PBEsol": 6.1, "rev-vdW-DF2": 5.1}, "binding against two clusters, of 3 and 2 atoms": {"r²SCAN+rVV10": 1.01, "rev-vdW-DF2": 1.35}}, "agreement_on_the_sign": {"binding per atom, against lone adatoms": "all 3 methods agree"}, "reacted_over_the_lowest_intact_in_r²SCAN+rVV10_eV": -0.35, "structures_in_r²SCAN+rVV10": {"surface_cell_ang": [[10.87, 0.0], [0.0, 10.87]], "flat": {"shape": "planar", "raised_atoms": 0, "distances_between_neighbours_ang": [2.56, 2.57, 2.57, 2.61], "each_atom's_nearest_in_the_slab_ang": ["Si 2.22, Si 2.27, Si 2.31, Si 2.31, Si 2.42, Si 2.43", "Si 2.23, Si 2.36, Si 2.40, Si 2.45, Si 2.45, Si 2.48", "Si 2.26, Si 2.35, Si 2.38, Si 2.39", "Si 2.24, Si 2.34, Si 2.36, Si 2.43, Si 2.47, Si 2.51", "Si 2.24, Si 2.30, Si 2.33, Si 2.33, Si 2.38, Si 2.43"], "heights_over_the_clean_slab's_highest_atom_but_H_ang": [-1.96, -3.16, -1.29, -3.12, -1.91], "largest_move_of_a_slab_atom_but_H_ang": 0.96, "atoms'_Hirshfeld_moments_muB": [-0.1, 0.1, 1.1, 0.1, -0.1], "moment_of_the_cell_muB": 1.0, "highest_filled_and_lowest_empty_level_on_the_mesh_from_the_vacuum_eV": [-4.92, -4.72], "binding_within_the_cluster_lifted_off_and_frozen_eV": 6.34, "binding_of_that_frozen_cluster_to_the_slab_eV": 16.99, "distance_to_its_periodic_image_ang": 7.4, "atoms_from_its_middle_ang": ["Co 2.56 -3.04 0.33", "Co 1.48 -1.04 -0.87", "Co -0.02 0.00 1.00", "Co -1.03 1.47 -0.83", "Co -2.99 2.61 0.38"], "nearest_slab_atoms_ang": ["Si 0.98 -4.47 -0.30", "Si 0.07 0.08 -2.20", "Si -4.42 1.01 -0.27", "Si -1.14 -1.12 -0.60", "Si 2.62 -2.93 -1.94", "Si -2.94 2.59 -1.92", "Si 0.45 -2.35 0.97", "Si 2.94 -5.23 0.98", "Si -2.30 0.51 1.12", "Si -5.22 2.98 0.96", "Si -0.24 2.64 1.02", "Si 2.72 -0.11 0.90", "Si 1.30 1.32 -0.48", "Si -1.36 3.88 -0.81", "Si 3.84 -3.52 2.33", "Si -3.59 3.95 2.31", "Si 3.90 -1.36 -0.81", "Si 1.42 -1.45 -3.32", "Si 2.18 -1.80 2.46", "Si -1.45 1.42 -3.31", "Si -1.92 2.26 2.66", "Si -2.61 5.36 0.71", "Si 5.33 -2.59 0.74"]}, "heaped": {"shape": "three-dimensional", "raised_atoms": 1, "distances_between_neighbours_ang": [2.54, 2.54, 2.65, 2.77], "each_atom's_nearest_in_the_slab_ang": ["Si 2.23, Si 2.32, Si 2.35, Si 2.37, Si 2.44, Si 2.44", "Si 2.30, Si 2.33, Si 2.35, Si 2.35, Si 2.38, Si 2.39", "Si 2.31, Si 2.37, Si 2.48, Si 2.53, Si 2.57, Si 2.62", "Si 2.21, Si 2.22, Si 2.23, Si 2.42, Si 2.52, Si 2.54", "Si 2.32, Si 2.34, Si 2.38, Si 2.39, Si 2.39, Si 2.41"], "heights_over_the_clean_slab's_highest_atom_but_H_ang": [-1.93, -3.02, -4.31, -2.04, -2.1], "largest_move_of_a_slab_atom_but_H_ang": 1.03, "atoms'_Hirshfeld_moments_muB": [0.0, 0.0, 1.1, 0.6, 1.2], "moment_of_the_cell_muB": 3.0, "highest_filled_and_lowest_empty_level_on_the_mesh_from_the_vacuum_eV": [-4.91, -4.62], "binding_within_the_cluster_lifted_off_and_frozen_eV": 6.16, "binding_of_that_frozen_cluster_to_the_slab_eV": 16.03, "distance_to_its_periodic_image_ang": 4.9, "atoms_from_its_middle_ang": ["Co 2.78 -0.60 0.75", "Co 1.71 1.43 -0.34", "Co 0.07 -0.40 -1.63", "Co -1.20 -0.89 0.64", "Co -3.36 0.46 0.58"], "nearest_slab_atoms_ang": ["Si -1.17 1.24 0.05", "Si 0.62 0.16 1.37", "Si -0.58 -2.09 2.41", "Si 2.54 -0.46 -1.47", "Si 0.03 2.50 -1.49", "Si -1.31 -1.69 -2.97", "Si 3.01 -2.83 1.35", "Si -3.96 -1.71 -0.02", "Si 4.02 1.33 -0.09", "Si -2.49 -0.34 -1.45", "Si 2.61 2.36 1.62", "Si 0.93 -1.93 0.19", "Si 1.44 1.12 -2.83", "Si -5.52 -0.28 1.22", "Si 1.51 3.77 -0.01", "Si -2.72 2.67 1.21", "Si -4.41 1.49 2.48", "Si 3.94 -1.25 2.80", "Si 2.22 0.45 2.98", "Si -2.42 -3.06 1.14", "Si 0.08 -0.31 -4.25", "Si 0.07 -3.06 -1.67"]}, "reacted": {"shape": "three-dimensional", "distances_between_neighbours_ang": [2.52, 2.53, 2.64, 2.81], "each_atom's_nearest_in_the_slab_ang": ["Si 2.29, Si 2.30, Si 2.37, Si 2.37, Si 2.38, Si 2.46", "Si 2.31, Si 2.32, Si 2.34, Si 2.35, Si 2.39, Si 2.39", "Si 2.30, Si 2.33, Si 2.34, Si 2.36, Si 2.56, Si 2.58", "Si 2.15, Si 2.23, Si 2.26, Si 2.28", "Si 2.19, Si 2.23, Si 2.26, Si 2.26, Si 2.34, Si 2.37"], "heights_over_the_clean_slab's_highest_atom_but_H_ang": [-1.89, -3.01, -4.37, -2.05, -2.13], "slab_bonds_parted": {"Si–Si": 3}, "largest_move_of_a_slab_atom_but_H_ang": 1.1, "atoms'_Hirshfeld_moments_muB": [-0.1, 0.0, 0.8, 0.4, 0.0], "moment_of_the_cell_muB": 1.0, "highest_filled_and_lowest_empty_level_on_the_mesh_from_the_vacuum_eV": [-4.85, -4.51], "distance_to_its_periodic_image_ang": 6.4, "atoms_from_its_middle_ang": ["Co 2.17 0.26 0.80", "Co 1.04 2.23 -0.32", "Co -0.48 0.30 -1.68", "Co -1.65 -0.17 0.64", "Co -1.08 -2.63 0.56"], "nearest_slab_atoms_ang": ["Si -0.02 1.03 1.36", "Si -2.59 -4.16 0.13", "Si -0.77 -2.24 -1.61", "Si -2.08 1.90 -0.07", "Si 0.39 -0.99 0.05", "Si -1.35 -1.30 2.56", "Si -3.18 -2.07 1.20", "Si 1.84 0.34 -1.46", "Si 0.66 1.95 -2.81", "Si 1.79 3.14 1.67", "Si -0.74 3.27 -1.42", "Si -0.56 -4.80 1.27", "Si -2.12 -0.87 -2.91", "Si 0.32 -3.00 2.44", "Si 2.21 -2.03 1.42", "Si 3.39 2.17 0.11", "Si 0.73 4.57 -0.01", "Si 4.58 0.40 1.27", "Si 3.21 -0.53 2.89", "Si 1.53 1.22 3.05", "Si -0.71 0.49 -4.24", "Si -3.41 0.49 -1.46", "Si -4.78 -0.85 -0.06"]}}, "lone_adatom": {"binding_against_the_free_atom_eV": {"r²SCAN+rVV10": 5.29, "PBEsol": 6.58, "rev-vdW-DF2": 5.53}, "in_r²SCAN+rVV10": {"each_atom's_nearest_in_the_slab_ang": ["Si 2.25, Si 2.32, Si 2.41, Si 2.42, Si 2.45, Si 2.45"], "heights_over_the_clean_slab's_highest_atom_but_H_ang": [-1.94], "largest_move_of_a_slab_atom_but_H_ang": 0.95, "atoms'_Hirshfeld_moments_muB": [0.8], "moment_of_the_cell_muB": 1.0, "highest_filled_and_lowest_empty_level_on_the_mesh_from_the_vacuum_eV": [-5.26, -4.6]}}, "free_atom's_unpaired_electrons": {"r²SCAN+rVV10": 3.0, "PBEsol": 3.0, "rev-vdW-DF2": 3.0, "HSE06+D3(BJ)": 3.0}, "bulk_metal_cohesive_energy_eV": {"r²SCAN+rVV10": 4.89, "PBEsol": 5.82, "rev-vdW-DF2": 5.17}, "fcc_Co_over_the_hcp_that_is_the_reference_eV": {"r²SCAN+rVV10": -0.04, "PBEsol": 0.02, "rev-vdW-DF2": 0.02}, "clean_slab_in_r²SCAN+rVV10": {"band_edges_from_the_vacuum_on_a_2x2_mesh_through_Gamma_eV": [-5.36, -4.98]}, "other_runs": "Those of the lone adatom, the clean slab and the other references are in this pair's record of two atoms, and each smaller cluster's in its own.", "notes_on_the_results": {"doubts": ["Under the lone adatom, a slab atom over 4.5 Å away moved by 0.8 Å, so its energy may include a change of the surface itself.", "The lone adatom lies 1.9 Å below the slab's highest atom but H, and so in the surface or a hollow of it.", "Under the flat cluster of 4, a slab atom over 4.5 Å away moved by 0.9 Å, so its energy may include a change of the surface itself.", "An atom of the flat cluster of 4 lies 4.4 Å below the slab's highest atom but H, and so in the surface or a hollow of it.", "An atom of the heaped cluster of 4 lies 2.2 Å below the slab's highest atom but H, and so in the surface or a hollow of it.", "An atom of the flat cluster lies 3.2 Å below the slab's highest atom but H, and so in the surface or a hollow of it.", "An atom of the heaped cluster lies 4.3 Å below the slab's highest atom but H, and so in the surface or a hollow of it.", "The cluster that the energies use lies wholly beneath the slab's top layer, so they say nothing of how the metal binds to this surface or wets it.", "No energy in HSE06+D3(BJ) is given that would use r²SCAN+rVV10's flat cluster of 4. ", "With 5 Co, a heaped structure that was about 0.8 eV lower on the rough settings didn't keep that form as it was relaxed further. So the heaped one that is left lies high, and the energies that would rest on it are left out.", "With 2, 3, 4 and 5 Co a reacted structure lies lower in r²SCAN+rVV10, so the intact ones that the energies use are only metastable.", "The program questioned the state or energy of the lone adatom in HSE06+D3(BJ) (dispersion_reference_change), the flat cluster of 4 in HSE06+D3(BJ) (dispersion_reference_change), the heaped cluster of 4 in HSE06+D3(BJ) (dispersion_reference_change) and the clean slab in HSE06+D3(BJ) (dispersion_reference_change)."]}, "run_times": ["relaxations with a learned potential, and not DFT, 5 runs (77 atoms): 1 to 32 s each on one shared H100.", "search for a cluster's structures on the learned potential PET-MAD-S v1.6.0 (77 atoms): 941 s on 8 vCPUs (AMD EPYC).", "search for a cluster's structures on the learned potential PET-OMat-S v1.0.0 (77 atoms): 293 s on 8 vCPUs (AMD EPYC).", "r²SCAN+rVV10 points of a first look at a cluster, in the DFT code, 12 runs (77 atoms): 59 to 132 s each on 8 vCPUs (AMD EPYC, Intel Xeon).", "r²SCAN+rVV10 points of a first look at a cluster (first steps chosen on PET-MAD-S v1.6.0, corrected to them), in the DFT code, 10 runs (77 atoms): 82 to 202 s each on 8 vCPUs (AMD EPYC, Intel Xeon).", "r²SCAN+rVV10 points of a first look at a cluster (first steps chosen on PET-OMat-S v1.0.0, corrected to them), in the DFT code, 8 runs (77 atoms): 78 to 215 s each on 8 vCPUs (AMD EPYC, Intel Xeon).", "r²SCAN+rVV10 points that relax a cluster (first steps chosen on PET-MAD-S v1.6.0, corrected to them), in the DFT code, 5 runs (77 atoms): 190 to 383 s each on 8 vCPUs (AMD EPYC, Intel Xeon).", "r²SCAN+rVV10 points that relax a cluster (first steps chosen on PET-OMat-S v1.0.0, corrected to them), in the DFT code, 4 runs (77 atoms): 120 to 292 s each on 8 vCPUs (AMD EPYC).", "r²SCAN+rVV10 points that relax a cluster, in the DFT code (77 atoms): 70 s on 8 vCPUs (AMD EPYC).", "r²SCAN+rVV10 points that relax a cluster, with the search for lower states (first steps chosen on PET-MAD-S v1.6.0, corrected to them), in the DFT code, 2 runs (77 atoms): 597 to 2,589 s each on 16 vCPUs (AMD EPYC, Intel Xeon).", "r²SCAN+rVV10 points that relax a cluster, with the search for lower states (first steps chosen on PET-OMat-S v1.0.0, corrected to them), in the DFT code, 3 runs (77 atoms): 282 to 1,094 s each on 16 vCPUs (AMD EPYC, Intel Xeon).", "r²SCAN+rVV10 points that relax a cluster, with the search for lower states, in the DFT code, 2 runs (77 atoms): 243 to 515 s each on 16 vCPUs (AMD EPYC).", "search for a cluster's structures at the lone adatom's depth, on the learned potential PET-MAD-S v1.6.0, 4 runs (77 atoms): 121 to 214 s each on 16 vCPUs (AMD EPYC, Intel Xeon).", "search for a cluster's structures at the lone adatom's depth, on the learned potential PET-OMat-S v1.0.0, 4 runs (77 atoms): 91 to 157 s each on 16 vCPUs (AMD EPYC, Intel Xeon).", "r²SCAN+rVV10 points of a first look at a cluster (first steps chosen on PET-MAD-S v1.6.0, corrected to them), in the DFT code, 10 runs (77 atoms): 19 to 36 s each on one H100.", "r²SCAN+rVV10 points of a first look at a cluster (first steps chosen on PET-OMat-S v1.0.0, corrected to them), in the DFT code, 10 runs (77 atoms): 16 to 27 s each on one H100.", "r²SCAN+rVV10 points that relax a cluster (first steps chosen on PET-OMat-S v1.0.0, corrected to them), in the DFT code, 6 runs (77 atoms): 18 to 32 s each on one H100.", "r²SCAN+rVV10 points that relax a cluster (first steps chosen on PET-MAD-S v1.6.0, corrected to them), in the DFT code, 6 runs (77 atoms): 24 to 61 s each on one H100.", "r²SCAN+rVV10 points that relax a cluster, with the search for lower states (first steps chosen on PET-OMat-S v1.0.0, corrected to them), in the DFT code, 2 runs (77 atoms): 34 to 147 s each on one H100.", "r²SCAN+rVV10 points that relax a cluster, with the search for lower states (first steps chosen on PET-MAD-S v1.6.0, corrected to them), in the DFT code, 4 runs (77 atoms): 38 to 54 s each on one H100.", "PBEsol points that relax a cluster, with the search for lower states (first steps chosen on PET-MAD-S v1.6.0, corrected to them), in the DFT code, 2 runs (77 atoms): 40 to 44 s each on one H100.", "rev-vdW-DF2 points that relax a cluster, with the search for lower states (first steps chosen on PET-MAD-S v1.6.0, corrected to them), in the DFT code, 2 runs (77 atoms): 37 to 39 s each on one H100.", "r²SCAN+rVV10 single points of a cluster lifted off its slab, with the search for lower states, in the DFT code, 2 runs (5 atoms): 45 to 59 s each on one H100."]}